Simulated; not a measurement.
{"series": "Pairs of Mg on a site of Si with a defect on a site of Si in β-Si3N4, at the charge -2", "what_changes": "the partner", "about": "These values are gathered from the members' own records, and the series may have further members that aren't given here. A pair of members is compared in the methods that have both. The methods disagree on it if two put it in opposite orders, each by more than any stated margin, and it's otherwise too close to tell if one is within that margin. Signs are counted likewise. A percentage is null where the mean size is within the margin. Agreement between methods doesn't show that they're right.", "quantities": [{"quantity": "the relaxation volume with the Fermi level tied to the valence band's edge, in Å³", "methods_and_checks": ["Plane-wave PAW DFT, from supercells' stresses, with each method on its own lattice. Against measurements, and as a share of their mean size, HSE06 missed the volumes of 12 dopants in Si, Ge, GaAs and diamond by 20% on average, the pressure shifts of 16 levels in Si, Ge, GaAs and InP by 19%, and the traceless dipoles of 6 defects in Si and diamond by 26%, with every clear sign right. Most of those levels' shifts are largely the band's own. No other host was checked, and so no oxide or nitride."], "members": [{"member": "Al on a site of Si", "note": "In the search this pair lay above its separated parts at every Fermi level, so it isn't bound, and would last only while they can't move.", "HSE06": 14.7, "DD-r²SCAN": 14.5, "r²SCAN": 14.8, "HSEsol": 14.3}, {"member": "B on a site of Si", "HSE06": 3.1, "DD-r²SCAN": 3.2, "r²SCAN": 3.2}, {"member": "C on a site of Si", "HSE06": 5.2, "DD-r²SCAN": 5.1, "r²SCAN": 5.4}, {"member": "Hf on a site of Si", "HSE06": 20.9, "DD-r²SCAN": 20.7, "r²SCAN": 21.1}, {"member": "Mg on a site of Si", "HSE06": 15.4, "DD-r²SCAN": 15.2, "r²SCAN": 15.9}, {"member": "Ti on a site of Si", "HSE06": 16.9, "DD-r²SCAN": 16.7, "r²SCAN": 17.1}], "agreement": {"margin": 0.7, "all methods": {"on_each_member's_sign": {"agree": 6, "disagree": 0}, "on_each_pair's_order": {"agree": 14, "disagree": 0, "too_close_to_tell": 1}}, "DD-r²SCAN against HSE06": {"on_each_member's_sign": {"agree": 6, "disagree": 0}, "on_each_pair's_order": {"agree": 14, "disagree": 0, "too_close_to_tell": 1}, "mean_difference": -0.133, "mean_absolute_difference_as_percent_of_the_mean_size": 1.3, "mean_absolute_difference_in_changes_between_members_as_percent_of_their_mean_size": 1.4}, "r²SCAN against HSE06": {"on_each_member's_sign": {"agree": 6, "disagree": 0}, "on_each_pair's_order": {"agree": 14, "disagree": 0, "too_close_to_tell": 1}, "mean_difference": 0.217, "mean_absolute_difference_as_percent_of_the_mean_size": 1.7, "mean_absolute_difference_in_changes_between_members_as_percent_of_their_mean_size": 1.8}}}]}